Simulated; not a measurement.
{"reaction": "MoOCl3 + Si2H6 → Mo(SiH3O)(SiH3)Cl3", "what": "Addition in the gas: the Si–SiH3 bond of Si2H6 adds across Mo=O, with SiH3 going to Mo.", "about": "One reaction of two uncharged molecules in the gas. The first is a precursor for atomic layer or chemical vapour deposition, a fragment of one or the product of its earlier exchanges, and the other a co-reactant, etchant, by-product or radical that it may meet. Such reactions run where doses overlap, and are only analogues of those on a surface. The reaction was listed by rule, so the same pair may react faster in another way, and its molecules may never have been made. Each is taken as a monomer, though some, such as BH3 and many of Al's, dimerise. Formulas show which atoms are joined, and no multiple bonds.", "method": {"program": "PySCF 2.15.1, in Gaussian basis sets with density fitting. Elements beyond Kr have scalar-relativistic core potentials, and lighter ones no relativity.", "search": "The learned potential OrbMol-v2 searched each molecule's shapes, conformers and spins. It sought the path from random guesses with the bonds half made, and by drawing the free molecules together, and followed each saddle down on both sides. Isomers of one complex are taken to interconvert freely.", "structures": "The lowest few forms of each molecule and the lowest path's saddles were relaxed in ωB97X-D3(BJ), in def2-TZVP with def2-SVP on C and H. So were that path's intermediates, and the reactants' complex and the deepest one where the potential binds them by over 34 kJ/mol, in one whole spin. That functional also gave the harmonic vibrations (by finite differences), the dipoles, the Mayer bond orders and the Hirshfeld charges, whose free atoms are spherical, spin-restricted Hartree–Fock ones. A structure that is marked as repeated is ωB97X-V's instead, as are its vibrations.", "energies": "Single points on those structures in def2-TZVPD, with no counterpoise correction. ωB97M-V is the main method, and each molecule has the spin that is lowest in it. Open shells are unrestricted, and so is a singlet saddle, pair's complex or molecule with a partly filled d shell, where ωB97X-D3(BJ) finds that lower. Those states were tested for stability only in that functional, from which the others start. The d⁰ molecules of Cr, Ru and Os were tested too, unless a doubt says otherwise, but are taken as open shells only where all four functionals prefer that by 8 kJ/mol or more, since exact exchange favours it. Other singlet molecules are restricted and untested. r²SCAN has no exact exchange, and usually puts barriers too low. Spin–orbit coupling is left out, but for the levels of free O, OH and halogen atoms, which are from separate first-order PBE0 runs in our DFT code.", "CCSD(T)": "On restricted Hartree–Fock orbitals with a frozen core, in def2-TZVPP, plus MP2's change on going to def2-QZVPP. It isn't extrapolated to a complete basis. Transition metals' outer s and p shells, and the d shells of Ga to Br and In to I, are correlated in these valence bases with no counterpoise correction, which overbinds their saddles and complexes (by up to 26 kJ/mol, or 39%, in a few tests in MP2).", "thermal_terms": "Ideal gases at 1 bar, of rigid rotors with unscaled harmonic vibrations, each in one conformer. The entropy of modes under about 100 cm⁻¹ is damped by Grimme's formula. All the methods share these terms.", "rates": "Transition-state theory from the free reactants over each saddle, with Eckart's tunnelling. That is in series with their meeting, as hard spheres 5 Å across, and with the products' parting, by detailed balance with such a meeting (or for a single product, with its falling apart at kT/h). They're forward rates, in the limit of high pressure, with any complex in a steady state. An error of 10 kJ/mol changes one eightfold at 300 °C. The shared entropies' error can be tenfold too, and isn't in the spread."}, "known_errors": ["Against measurements on small molecules, ωB97M-V missed three of our five marks. Its reaction enthalpies are off by 7 kJ/mol on average (8%) in 27 cases with no transition metal, which passed, and by 20 (24%) in 14 with one, which missed. Its 16 rates of abstraction are off threefold on average, which passed. Its 12 other rates are off twentyfold, and their changes between like cases by 106%, which missed. The worst are its only two of transition metals: Ti(NMe2)4 with NH3 is ten million times too slow, for no known reason, and Fe(CO)4 with H2, which changes spin, 20,000 times too fast. Its 20 activation energies are off by 7 kJ/mol (42%), which missed. In that order CCSD(T), which lacks that Ti case, is off by 6%, 16%, elevenfold, eightfold and 21%. Four more cases have no calculated rate. Nearly all the rates are of silanes and germanes, and none is of Mo, W, Ru, Rh or Ir, nor of an exchange between centres, a silylation, an addition to an oxo or a transfer of O.", "In 47 random cases with a rate, most of them small, a separate search from other random starts gave one over ten times higher in 1 (2%), by 300,000 times, and over ten times lower in 2.", "DFT refines only the potential's lowest saddle for a stage, unless that fails. "], "molecules": {"MoOCl3": {"spin": "doublet", "charges_e": ["Mo +0.76"], "dipole_D": 0.93, "symmetry_number": 1}, "Si2H6": {"spin": "singlet", "reacting_bonds": ["Si–Si 2.33 Å, order 0.95"], "charges_e": ["Si +0.20"], "dipole_D": 0.0, "symmetry_number": 6}, "Mo(SiH3O)(SiH3)Cl3": {"spin": "doublet", "reacting_bonds": ["Mo–Si 2.53 Å, order 0.92", "Si–O 1.68 Å, order 0.92"], "charges_e": ["Mo +0.62", "Si +0.45"], "dipole_D": 3.82, "symmetry_number": 1}}, "the_parted_bond_in_the_product": "Si–Si 5.32 Å, order 0.00", "reaction_enthalpy_at_298_K_kJ_mol": {"ωB97M-V": -64.5, "PW6B95-D3(BJ)": -60.2, "PBE0-D3(BJ)": -54.2, "r²SCAN-D4": -43.9, "CCSD(T)": -47.1, "range": "20.6 kJ/mol, 38% of their mean size", "signs": "agree"}, "of_which_zero_point_kJ_mol": 8.6, "reaction_entropy_at_298_K_J_mol_K": -156.2, "ωB97M-V_reaction_free_energy_at_1_bar_kJ_mol": {"100 °C": -5.3, "200 °C": 11.7, "300 °C": 28.6, "400 °C": 45.5}, "paths": [{"whole_spin": "doublet", "tries": 192, "path": "The lowest found. A lower one may exist.", "stages": [{"repeated": "So it was repeated in ωB97X-V, which gave any structure and vibrations here. ", "saddle_between": "the reactants' complex and the product, by descents in DFT", "imaginary_mode_cm-1": "335i", "enthalpy_over_the_free_reactants_at_298_K_kJ_mol": {"ωB97M-V": 68.6, "PW6B95-D3(BJ)": 62.4, "PBE0-D3(BJ)": 65.2, "r²SCAN-D4": 73.7, "CCSD(T)": 76.4, "range": "14.0 kJ/mol, 20% of their mean size", "signs": "agree"}, "of_which_zero_point_kJ_mol": 7.8, "entropy_at_298_K_J_mol_K": -188.2, "parting": ["Si–Si 2.80 Å, order 0.41"], "forming": ["Mo–Si 2.63 Å, order 0.67", "Si–O 2.09 Å, order 0.46"], "other_bonds_between_the_two": ["Mo–Si 2.87 Å, order 0.27"], "charge_on_the_first_reactants_atoms_e": -0.2, "spin_on_them": 1.01, "structure_Å": "Mo 0.00 0.00 0.00; Cl 0.51 2.13 0.75; Cl -2.05 0.73 -0.70; Cl -0.89 -2.08 0.47; O 1.18 -0.32 -1.16; Si 2.72 -0.92 0.11; H 2.68 -2.21 -0.59; H 3.33 -1.18 1.45; H 3.50 0.19 -0.48; Si 1.09 -0.52 2.34; H -0.29 -0.09 2.75; H 1.31 -1.92 2.75; H 2.08 0.42 2.90"}]}], "rates": {"°C": [100, 200, 300, 400], "log10_rate_constant_cm3_per_molecule_and_s": {"ωB97M-V": [-25.8, -23.6, -22.2, -21.1], "PW6B95-D3(BJ)": [-25.0, -23.0, -21.6, -20.6], "PBE0-D3(BJ)": [-25.4, -23.3, -21.8, -20.8], "r²SCAN-D4": [-26.5, -24.2, -22.6, -21.5], "CCSD(T)": [-26.9, -24.5, -22.9, -21.7], "range": [1.9, 1.5, 1.3, 1.1]}, "ωB97M-V_log10_chance_per_collision": [-16.3, -14.2, -12.8, -11.7], "ωB97M-V_limited_at_300_°C_by": "a saddle", "ωB97M-V_tunnelling_factor_at_the_highest_saddle": [1.1, 1.0, 1.0, 1.0]}, "doubts": ["A single product has to lose its energy in collisions, so at a reactor's low pressure the rate can be far lower, or the product may fall apart in another way."], "run_times": ["search over shapes, conformers and spins, with the learned potential OrbMol-v2, 3 runs (5 to 13 atoms): 16 to 44 s each on 4 vCPUs (AMD EPYC, Intel Xeon).", "ωB97X-D3(BJ) relaxations and vibrations, and single points in four functionals, in PySCF (5 atoms): 859 s on 16 vCPUs (AMD EPYC).", "ωB97X-D3(BJ) relaxations and vibrations, and single points in four functionals, in PySCF (8 atoms): 60 s on 4 vCPUs (AMD EPYC).", "ωB97X-D3(BJ) relaxations and vibrations, and single points in four functionals, in PySCF (13 atoms): 4,116 s on 8 vCPUs (AMD EPYC).", "search for a reaction's path, with the learned potential OrbMol-v2, 2 runs (13 atoms): 230 to 485 s each on 16 vCPUs (AMD EPYC).", "ωB97X-D3(BJ) saddle search and vibrations, and single points in four functionals, in PySCF (13 atoms): 13,661 s on 8 vCPUs (AMD EPYC).", "ωB97X-V saddle search and vibrations, and single points in four functionals, in PySCF (13 atoms): 3,344 s on 32 vCPUs (AMD EPYC).", "CCSD(T) in a triple-zeta basis, and MP2 in that and a quadruple-zeta one, in PySCF, 2 runs (13 atoms): 12,187 to 13,430 s each on 32 vCPUs (AMD EPYC, Intel Xeon).", "CCSD(T) in a triple-zeta basis, and MP2 in that and a quadruple-zeta one, in PySCF (5 atoms): 1,049 s on 16 vCPUs (AMD EPYC).", "CCSD(T) in a triple-zeta basis, and MP2 in that and a quadruple-zeta one, in PySCF (8 atoms): 59 s on 4 vCPUs (AMD EPYC)."]}